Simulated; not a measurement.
{"material": "P6₃/m Nb₃Se₄(10-10) on Fm-3m Li₂Se(110)", "family": "metals on semiconductors and insulators", "design": {"substrate": "Li2Se", "film": "Nb3Se4", "fit": 1}, "method": "One abrupt interface between two stoichiometric slabs in vacuum, at 0 K, with the film strained to the substrate. Indices are on the axes of each space group's standard setting. Each crystal was relaxed beforehand in r²SCAN+rVV10 in VASP. The learned potential PET-MAD ranked its faces and endings, and with D3 chose the arrangement, and but for magnetic metals and some other magnets set the film's thinning and inner displacements and each slab's far face, which DFT holds as they are. r²SCAN+rVV10 in our DFT code (PAW, 480 eV, dipole correction) relaxed up to 6 Å on each side of the interface, and the same atoms of each slab alone, for up to three pairs of endings. The values are those of the pair with the highest work of separation less the cost of its two cuts, which is the potential's less what the bare slabs gain in DFT. Band edges are those of the unstrained bulk crystals in HSE06, plus any spin–orbit shift from r²SCAN in VASP, lined up by the atoms' potentials in each slab's middle, and followed to the interface along any field there.", "check_against_measurements": {"summary": "The barriers were compared with published measurements on 249 pairs, whatever face was measured and with a pair's two barriers related by its measured gap, and were 0.45 eV off for electrons and 0.53 for holes (root mean square), with the largest misses on wide gaps. Their differences between two substrates under one metal beat predicting none, though for electrons only narrowly without the gaps of over 5 eV, but those between two metals on one substrate didn't: they were 0.44 eV off against 0.38, though 70% of those measured at 0.2 eV or more had the right sign. The works were compared with those of 62 pairs, mostly from liquid drops on ceramics or glass and then raised by 28% (the median by which the solid metals' calculated surface energies exceed their liquids' measured surface tensions), and were 0.76 J/m² too high on average, most of all on nitrides, SiC and diamond, and their differences were worse than predicting none (1.04 against 0.54 J/m²). The dipole is unchecked. Where two metals' barriers were calculated to differ by 0.65 eV or more, the measured difference was typically a third of that, so a ranking of metals is the calculation's, and may not hold in real contacts. The 25 electron barriers that were calculated at 0.6 eV or less, with 1.5 eV or more for holes, were 0.5 eV too low on average. About a fifth of the library was added after this comparison: most of its magnets, ordered alloys and semimetals, every crystal of over 24 atoms, and those with Pr, Nd or a noble gas. Eleven electron barriers with those metals, seven of them Cr's, were then 0.77 eV off, or 0.43 without Cr on BN, which was 2.2 eV too low. Three more were stopped unfinished.", "properties": {"electron barrier": {"bar": "missed, with an error in a change of substrate of 0.63 eV, against a bar of 0.40 and 1.31 for predicting no change", "least_change_taken_as_resolved": "0.65 eV"}, "hole barrier": {"bar": "missed, with an error in a change of substrate of 0.80 eV, against a bar of 0.40 and 1.71 for predicting no change", "least_change_taken_as_resolved": "0.8 eV"}}, "failed": {"a barrier's change between two metals on one substrate": "an error of 0.44 eV, against a bar of 0.40 and 0.38 for predicting no change", "work of separation": "an error in a change of 1.04 J/m², against a bar of 0.45 and 0.54 for predicting no change"}}, "known_limit": "Against measurements of liquid metals on crystals with a gap, this method's works of separation did worse than predicting no change. They are those of ideal, clean faces, and can be many times the measured ones, above all on diamond, SiC and nitrides. Our DFT code often warns that a k-mesh, which is shifted off Γ, lacks the crystal's symmetry. For 107 bulk crystals with that warning, the HSE06 gaps were within 0.1 eV of VASP's. Its effect on the slabs is untested.", "warnings": ["Nothing tests how far the two crystals would react in time, or whether this interface could be grown. Other faces, endings or oxygen contents can give very different values."], "caution": "Some of these results are doubtful; see the notes after them.", "substrate": {"formula": "Li2Se", "space_group": "Fm-3m", "lattice_lengths_A": [5.954, 5.954, 5.954], "face": "(110)", "cells_in_the_ending": 1, "outer_planes_before_relaxing": "Li₂Se, Li₂Se at 2.1 Å", "on_the_relaxed_bare_face": "each element's outermost atom lies at a depth of 0.0 Å for Se and 0.1 Å for Li", "hse06_gap_eV": 3.68, "r2scan_rvv10_gap_without_spin_orbit_coupling_eV": 3.4, "spin_orbit_coupling_included": true, "bare_ionisation_energy_eV": 5.77, "bare_electron_affinity_eV": 2.1}, "film": {"formula": "Nb3Se4", "space_group": "P6_3/m", "lattice_lengths_A": [10.063, 10.063, 3.47], "face": "(10-10)", "cells_in_the_ending": 1, "outer_planes_before_relaxing": "Nb, Se at 0.4 Å, Se at 1.5 Å, Nb at 1.9 Å", "on_the_relaxed_bare_face": "each element's outermost atom lies at a depth of 0.0 Å for Nb and 0.1 Å for Se", "note": "The lattice lengths are the unstrained crystal's, and the bare levels the strained film's.", "bare_work_function_eV": 3.58}, "fit": "3 cells of Nb₃Se₄(10-10) on 4 of Li₂Se(110), with [1-213] along [1-1-1], in 100.3 Å² and 192 atoms; the film is strained by −0.9% and −3.4% in the plane and +1.7% along its normal", "values": {"electron_barrier_eV": 1.47, "hole_barrier_eV": 2.21, "work_of_separation_J_per_m2": 0.77, "shortest_distance_across_A": 2.53, "interface_dipole_eV": 0.02}, "standard_errors": {}, "definitions": {"electron_barrier_eV": "The substrate's conduction edge less the Fermi level.", "hole_barrier_eV": "The Fermi level less the substrate's valence edge.", "work_of_separation_J_per_m2": "The energy to part the interface into two relaxed slabs, with the film still strained.", "shortest_distance_across_A": "The shortest distance between an atom of the substrate and one of the film.", "interface_dipole_eV": "How far joining raises the film's levels against the substrate's, from where a common vacuum level puts them."}, "search": ["the learned potential PET-MAD, with D3's dispersion, relaxed 32 placings of 2 pairs of endings, and has a work of separation of 0.91 J/m² for this one", "Li₂Se ends, before relaxing and in one cell of its face, in Li₂Se, Li₂Se at 2.1 Å", "Nb₃Se₄ ends, before relaxing and in one cell of its face, in Nb, Se at 0.4 Å, Se at 1.5 Å, Nb at 1.9 Å"], "other_endings": ["in the same DFT with Nb₃Se₄ ending in Se, Se₂ at 0.5 Å, Nb at 0.9 Å, Nb₂ at 1.9 Å, which ranks 0.47 J/m² behind: electron barrier 2.56 eV, hole barrier 1.11 eV, dipole +0.32 eV and work of separation 0.29 J/m², with a bare work function of 4.98 eV for Nb₃Se₄ and Se–Li nearest across (its joined cell's furthest atom, of Li, moved 0.29 Å)"], "bonding": "shortest distance across 2.53 Å (Se–Li, the film's atom first); contacts within 1.17 times their covalent radii and 0.7 Å of both atoms' shortest: Se–Li 6.0 per nm² at 2.53–2.74 Å, Nb–Se 4.0 per nm² at 2.66–2.92 Å, Nb–Li 8.0 per nm² at 2.95–3.27 Å", "structure": {"cell_A": [[8.42, 5.954, 0.0], [-8.42, 5.954, 0.0], [0.0, 0.0, 48.0]], "symbols": "Li Li Se Li Li Se Li Li Se Li Li Se Li Li Se Li Li Se Li Li Se Li Li Se Li Li Se Li Li Se Li Li Se Li Li Se Li Li Se Li Li Se Li Li Se Li Li Se Li Li Se Li Li Se Li Li Se Li Li Se Li Li Se Li Li Se Li Li Se Li Li Se Li Li Se Li Li Se Li Li Se Li Li Se Li Li Se Li Li Se Li Li Se Li Li Se Li Li Se Li Li Se Li Li Se Li Li Se Se Se Se Nb Nb Nb Nb Se Se Se Nb Se Se Nb Se Se Se Nb Nb Nb Nb Se Se Se Nb Se Se Nb Se Se Se Nb Nb Nb Nb Se Se Se Nb Se Se Nb Se Se Se Nb Nb Nb Nb Se Se Se Nb Se Se Nb Se Se Se Nb Nb Nb Nb Se Se Se Nb Se Se Nb Se Se Se Nb Nb Nb Nb Se Se Se Nb Se Se Nb", "substrate_atoms": 108, "positions_from_the_learned_potential_A": [[-2.1, 7.28, 6.61], [6.32, 4.63, 6.61], [-4.21, 5.95, 6.51], [4.21, 4.49, 8.6], [-4.21, 7.42, 8.59], [-2.1, 8.93, 8.55], [-2.1, 7.44, 10.69], [6.32, 4.47, 10.69], [-4.21, 5.95, 10.71], [4.21, 4.47, 12.78], [-4.21, 7.44, 12.78], [-2.1, 8.93, 12.78], [-2.1, 7.44, 14.89], [6.32, 4.47, 14.89], [-4.21, 5.95, 14.89], [4.21, 4.47, 16.99], [-4.21, 7.44, 16.99], [-2.1, 8.93, 16.99], [-2.15, 7.42, 19.03], [6.3, 4.49, 19.04], [-4.21, 5.94, 19.04], [4.17, 4.35, 21.14], [-4.23, 7.33, 21.17], [-2.21, 8.92, 21.05], [-3.27, 7.6, 24.0], [-1.83, 10.09, 23.11], [-4.38, 5.71, 23.06], [-6.31, 7.28, 6.61], [2.11, 4.63, 6.61], [-8.42, 5.95, 6.51], [0.0, 4.49, 8.6], [-0.0, 1.46, 8.59], [2.11, 2.98, 8.55], [-6.31, 7.44, 10.69], [2.11, 4.47, 10.69], [-8.42, 5.95, 10.71], [0.0, 4.47, 12.78], [0.0, 1.49, 12.78], [2.1, 2.98, 12.78], [2.1, 1.49, 14.89], [2.1, 4.47, 14.89], [0.0, 0.0, 14.89], [0.0, 4.47, 16.99], [0.0, 1.49, 16.99], [2.1, 2.98, 16.99], [2.1, 1.49, 19.11], [2.09, 4.43, 19.11], [0.01, 0.02, 19.08], [-0.01, 4.45, 21.26], [0.02, 1.39, 21.28], [2.05, 2.97, 21.35], [-6.36, 7.06, 23.42], [2.3, 3.88, 23.71], [-0.03, 11.67, 23.31], [2.11, 7.28, 6.61], [-6.31, 4.63, 6.61], [0.0, 5.95, 6.51], [0.0, 10.44, 8.6], [-0.0, 7.42, 8.59], [2.11, 8.93, 8.55], [2.11, 7.44, 10.69], [-6.31, 4.47, 10.69], [0.0, 5.95, 10.71], [0.0, 10.42, 12.78], [-0.0, 7.44, 12.78], [2.1, 8.93, 12.78], [2.1, 7.44, 14.89], [2.1, 10.42, 14.89], [0.0, 5.95, 14.89], [0.0, 10.42, 16.99], [-0.0, 7.44, 16.99], [2.1, 8.93, 16.99], [2.1, 7.43, 18.99], [-6.3, 4.48, 19.02], [0.01, 5.93, 19.16], [0.01, 10.42, 21.1], [-0.14, 7.66, 21.05], [2.15, 8.88, 21.02], [2.09, 6.61, 22.01], [2.05, 10.2, 23.19], [0.12, 6.7, 23.35], [6.32, 7.28, 6.61], [-2.1, 4.63, 6.61], [4.21, 5.95, 6.51], [-4.21, 4.49, 8.6], [4.21, 7.42, 8.59], [-2.1, 2.98, 8.55], [6.32, 7.44, 10.69], [-2.1, 4.47, 10.69], [4.21, 5.95, 10.71], [-4.21, 4.47, 12.78], [4.21, 7.44, 12.78], [-2.1, 2.98, 12.78], [-2.1, 1.49, 14.89], [-2.1, 4.47, 14.89], [4.21, 5.95, 14.89], [-4.21, 4.47, 16.99], [4.21, 7.44, 16.99], [-2.1, 2.98, 16.99], [-2.05, 1.5, 19.11], [-2.09, 4.45, 19.11], [4.2, 5.96, 19.14], [-4.2, 4.4, 21.07], [4.35, 7.56, 21.11], [-2.03, 2.98, 21.4], [6.39, 7.2, 23.35], [-2.06, 4.98, 23.37], [4.03, 5.8, 23.34], [0.68, 10.34, 41.49], [-2.46, 8.88, 41.2], [-4.56, 5.91, 40.95], [-2.11, 6.4, 40.38], [8.05, 5.87, 39.68], [-0.29, 8.97, 39.54], [-4.12, 6.52, 38.4], [-1.63, 7.07, 37.98], [-3.87, 3.9, 38.03], [-1.35, 10.45, 37.71], [-0.08, 0.35, 36.05], [-4.2, 6.39, 35.65], [0.59, 10.23, 34.59], [-3.53, 4.37, 34.19], [-2.21, 6.23, 32.64], [0.31, 0.88, 32.19], [-1.9, 9.66, 32.1], [0.57, 10.18, 31.74], [-3.26, 7.72, 30.8], [-3.14, 4.92, 30.59], [-1.37, 10.4, 29.66], [1.1, 10.92, 29.29], [-1.12, 7.79, 29.18], [-4.22, 6.4, 28.76], [-2.93, 8.21, 27.17], [-1.4, 10.3, 26.8], [-2.23, 6.12, 25.86], [-0.73, 8.17, 25.41], [6.3, 6.37, 41.49], [3.16, 4.91, 41.2], [1.05, 1.94, 40.95], [-4.91, 8.39, 40.38], [5.24, 7.86, 39.68], [5.32, 5.0, 39.54], [1.49, 2.55, 38.4], [3.98, 3.1, 37.98], [-6.68, 5.89, 38.03], [4.26, 6.48, 37.71], [-2.89, 2.33, 36.05], [1.41, 2.42, 35.65], [6.21, 6.26, 34.59], [-6.34, 6.36, 34.19], [-5.01, 8.22, 32.64], [-2.5, 2.87, 32.19], [3.71, 5.69, 32.1], [6.19, 6.21, 31.74], [2.35, 3.75, 30.8], [-5.96, 6.91, 30.59], [4.25, 6.44, 29.66], [6.72, 6.95, 29.28], [4.5, 3.83, 29.18], [1.42, 2.44, 28.75], [2.74, 4.33, 27.18], [4.21, 6.49, 26.79], [-5.07, 8.29, 25.64], [4.87, 4.42, 25.46], [3.49, 8.36, 41.49], [0.35, 6.9, 41.2], [-1.75, 3.92, 40.95], [0.7, 4.42, 40.38], [2.43, 9.84, 39.68], [2.52, 6.99, 39.54], [-1.32, 4.54, 38.4], [1.18, 5.09, 37.98], [-1.07, 1.92, 38.03], [1.46, 8.47, 37.71], [-5.69, 4.32, 36.05], [-1.39, 4.41, 35.65], [3.4, 8.25, 34.59], [-0.72, 2.39, 34.19], [0.6, 4.25, 32.64], [-5.3, 4.85, 32.19], [0.91, 7.68, 32.1], [3.38, 8.19, 31.74], [-0.46, 5.73, 30.8], [-0.32, 2.93, 30.59], [1.43, 8.42, 29.66], [3.9, 8.94, 29.29], [1.71, 5.82, 29.2], [-1.39, 4.4, 28.76], [-0.05, 6.26, 27.24], [1.42, 8.4, 26.74], [0.61, 4.26, 25.72], [2.03, 6.37, 25.33]], "relaxed_positions_A": [[-2.1, 7.28, 6.61], [6.32, 4.63, 6.61], [-4.21, 5.95, 6.51], [4.21, 4.49, 8.6], [-4.21, 7.42, 8.59], [-2.1, 8.93, 8.55], [-2.1, 7.44, 10.69], [6.32, 4.47, 10.69], [-4.21, 5.95, 10.71], [4.21, 4.47, 12.78], [-4.21, 7.44, 12.78], [-2.1, 8.93, 12.78], [-2.1, 7.44, 14.89], [6.32, 4.47, 14.89], [-4.21, 5.95, 14.89], [4.21, 4.47, 16.99], [-4.21, 7.44, 16.99], [-2.1, 8.93, 16.99], [-2.15, 7.43, 19.06], [6.31, 4.49, 19.06], [-4.2, 5.94, 19.04], [4.18, 4.37, 21.17], [-4.23, 7.34, 21.21], [-2.2, 8.95, 21.07], [-3.27, 7.57, 24.09], [-1.77, 10.06, 23.18], [-4.38, 5.71, 23.07], [-6.31, 7.28, 6.61], [2.11, 4.63, 6.61], [-8.42, 5.95, 6.51], [0.0, 4.49, 8.6], [-0.0, 1.46, 8.59], [2.11, 2.98, 8.55], [-6.31, 7.44, 10.69], [2.11, 4.47, 10.69], [-8.42, 5.95, 10.71], [0.0, 4.47, 12.78], [0.0, 1.49, 12.78], [2.1, 2.98, 12.78], [2.1, 1.49, 14.89], [2.1, 4.47, 14.89], [0.0, 0.0, 14.89], [0.0, 4.47, 16.99], [0.0, 1.49, 16.99], [2.1, 2.98, 16.99], [2.11, 1.49, 19.14], [2.08, 4.43, 19.14], [0.02, 0.02, 19.07], [-0.01, 4.48, 21.3], [0.04, 1.41, 21.29], [2.06, 2.99, 21.35], [-6.35, 7.05, 23.55], [2.23, 3.88, 23.76], [-0.02, 11.71, 23.28], [2.11, 7.28, 6.61], [-6.31, 4.63, 6.61], [0.0, 5.95, 6.51], [0.0, 10.44, 8.6], [-0.0, 7.42, 8.59], [2.11, 8.93, 8.55], [2.11, 7.44, 10.69], [-6.31, 4.47, 10.69], [0.0, 5.95, 10.71], [0.0, 10.42, 12.78], [0.0, 7.44, 12.78], [2.1, 8.93, 12.78], [2.1, 7.44, 14.89], [2.1, 10.42, 14.89], [0.0, 5.95, 14.89], [0.0, 10.42, 16.99], [0.0, 7.44, 16.99], [2.1, 8.93, 16.99], [2.1, 7.42, 19.02], [-6.3, 4.48, 19.04], [0.0, 5.94, 19.16], [-0.0, 10.44, 21.1], [-0.14, 7.65, 21.09], [2.15, 8.88, 21.05], [2.1, 6.67, 22.14], [2.04, 10.23, 23.2], [0.08, 6.68, 23.39], [6.32, 7.28, 6.61], [-2.1, 4.63, 6.61], [4.21, 5.95, 6.51], [-4.21, 4.49, 8.6], [4.21, 7.42, 8.59], [-2.1, 2.98, 8.55], [6.32, 7.44, 10.69], [-2.1, 4.47, 10.69], [4.21, 5.95, 10.71], [-4.21, 4.47, 12.78], [4.21, 7.44, 12.78], [-2.1, 2.98, 12.78], [-2.1, 1.49, 14.89], [-2.1, 4.47, 14.89], [4.21, 5.95, 14.89], [-4.21, 4.47, 16.99], [4.21, 7.44, 16.99], [-2.1, 2.98, 16.99], [-2.04, 1.51, 19.13], [-2.09, 4.45, 19.13], [4.2, 5.96, 19.13], [-4.19, 4.4, 21.09], [4.35, 7.54, 21.11], [-2.03, 2.96, 21.38], [6.4, 7.21, 23.38], [-2.07, 4.98, 23.53], [4.05, 5.77, 23.36], [0.69, 10.35, 41.56], [-2.45, 8.89, 41.27], [-4.56, 5.92, 41.01], [-2.11, 6.41, 40.45], [8.05, 5.88, 39.75], [-0.29, 8.98, 39.6], [-4.12, 6.53, 38.46], [-1.63, 7.08, 38.05], [-3.87, 3.91, 38.1], [-1.35, 10.46, 37.77], [-0.08, 0.36, 36.12], [-4.2, 6.4, 35.72], [0.6, 10.24, 34.66], [-3.53, 4.38, 34.26], [-2.21, 6.24, 32.71], [0.31, 0.89, 32.26], [-1.9, 9.67, 32.17], [0.58, 10.19, 31.8], [-3.26, 7.73, 30.87], [-3.15, 4.92, 30.64], [-1.38, 10.4, 29.71], [1.09, 10.92, 29.33], [-1.13, 7.79, 29.24], [-4.22, 6.4, 28.83], [-2.94, 8.21, 27.16], [-1.41, 10.29, 26.82], [-2.23, 6.07, 25.92], [-0.73, 8.15, 25.48], [6.3, 6.38, 41.56], [3.16, 4.92, 41.27], [1.06, 1.95, 41.01], [-4.91, 8.4, 40.45], [5.24, 7.87, 39.75], [5.32, 5.01, 39.6], [1.49, 2.56, 38.46], [3.99, 3.11, 38.05], [-6.68, 5.9, 38.1], [4.27, 6.49, 37.77], [-2.88, 2.34, 36.12], [1.41, 2.43, 35.72], [6.21, 6.27, 34.66], [-6.33, 6.37, 34.26], [-5.01, 8.23, 32.71], [-2.49, 2.88, 32.26], [3.72, 5.7, 32.17], [6.19, 6.22, 31.8], [2.35, 3.76, 30.87], [-5.96, 6.91, 30.65], [4.24, 6.44, 29.72], [6.71, 6.94, 29.33], [4.5, 3.82, 29.23], [1.41, 2.43, 28.82], [2.71, 4.32, 27.23], [4.21, 6.49, 26.88], [-5.12, 8.27, 25.68], [4.82, 4.43, 25.52], [3.49, 8.37, 41.56], [0.35, 6.91, 41.27], [-1.75, 3.93, 41.01], [0.7, 4.43, 40.45], [2.43, 9.85, 39.75], [2.52, 6.99, 39.6], [-1.31, 4.55, 38.46], [1.18, 5.1, 38.05], [-1.06, 1.93, 38.1], [1.46, 8.48, 37.77], [-5.69, 4.32, 36.12], [-1.39, 4.42, 35.72], [3.4, 8.26, 34.66], [-0.72, 2.4, 34.26], [0.6, 4.26, 32.71], [-5.3, 4.86, 32.26], [0.91, 7.69, 32.17], [3.38, 8.2, 31.8], [-0.46, 5.74, 30.87], [-0.33, 2.92, 30.65], [1.43, 8.42, 29.72], [3.9, 8.94, 29.34], [1.7, 5.82, 29.26], [-1.4, 4.39, 28.83], [-0.07, 6.24, 27.28], [1.43, 8.4, 26.8], [0.59, 4.25, 25.77], [2.05, 6.37, 25.4]], "largest_force_eV_per_A": 0.067}, "notes_on_the_results": {"warnings": ["The joined cell has rearranged, moving an atom of Li in Li₂Se by 1.4 Å, and another search could end elsewhere.", "The crystals have begun to react or mix, and the values include that. These atoms have lost at least half of their shortest bonds to their own crystal, and are bonded to the other: 1 Li of Li₂Se (from Se to Se)."]}, "run_times": ["structure search with the learned potential PET-MAD and D3 (192 atoms): 293 s on 16 vCPUs (Intel Xeon).", "r²SCAN+rVV10 potentials and edges of a bulk crystal in our DFT code (3 atoms): 9 s on 16 vCPUs (AMD EPYC).", "HSE06 band edges of a bulk crystal in our DFT code (3 atoms): 5 s on 16 vCPUs (AMD EPYC).", "r²SCAN+rVV10 relaxation of a slab in our DFT code, 5 runs (84 to 192 atoms): 55 to 547 s each on 16 vCPUs (Intel Xeon).", "r²SCAN+rVV10 single point of a slab in our DFT code, 2 runs (192 atoms): 263 s each on 60 vCPUs (Intel Xeon).", "r²SCAN+rVV10 single point of a slab in our DFT code, 3 runs (84 to 108 atoms): 97 to 242 s each on 16 vCPUs (AMD EPYC, Intel Xeon)."]}